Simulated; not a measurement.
{"formula": "PaS3", "space_group": "P2_1/m", "property": "effective masses", "method": {"name": "r²SCAN+rVV10 without spin–orbit coupling or phonons, as the bare bands' conductivity masses, averaged over each edge's carriers at 300 K", "program": "The DFT code and BoltzTraP2 26.3.1"}, "notes": ["A carrier's mass is the harmonic mean over directions.", "The distance to the next band is the least at one k-point, among the states within 0.1 eV of the edge.", "Values are capped at 50 mₑ. A heavier mass is only rough, and the interpolation's noise can make it far too light.", "In reality an actinide's 5f bands are much changed by spin–orbit coupling and by correlation, which are left out, so the figures for any edge that is made of them are only a rough guide.", "Coordinates of k are in the reciprocal axes of the conventional cell.", "The remaining notes are on the crystal's structure and ground state.", "Few compounds of Pa have been made, so a missing competing phase is likelier than usual.", "The gap in r²SCAN+rVV10 is typically 20 to 30% too narrow, by our tests."], "caution": "Some of these results are doubtful; see the notes after them.", "structure": {"cell": {"a": 9.519, "b": 3.891, "c": 10.166, "beta": 104.17}, "sites": [["Pa", "2e", 0.0596, 0.25, 0.3197], ["Pa", "2e", 0.3699, 0.25, 0.8159], ["S", "2e", 0.113, 0.25, 0.6054], ["S", "2e", 0.4291, 0.25, 0.1025], ["S", "2e", 0.5973, 0.25, 0.3771], ["S", "2e", 0.7258, 0.25, 0.5806], ["S", "2e", 0.7975, 0.25, 0.1242], ["S", "2e", 0.9011, 0.25, 0.839]], "relaxed_in": "r²SCAN+rVV10", "starting_structure": "a guess, made by putting other elements into another crystal's structure, and relaxing or resizing it with learned potentials"}, "values": {"electron_mass_mₑ": 5.6, "electron_masses_by_direction_mₑ": {"at 2° from [101]": 2.8, "along b": 6.0, "at 6° from [10−1]": "over 50"}, "electron_mass_within_layers_mₑ": 3.8, "electron_density_of_states_mass_mₑ": 11, "effective_density_of_conduction_states_at_300_K_per_cm3": 8.6e+20, "conduction_bottom_at": "near k = (0.5, 0.36, −0.5)", "distance_to_the_next_conduction_band_eV": 0.0, "hole_mass_mₑ": 1.9, "hole_masses_by_direction_mₑ": {"at 4° from the normal to the ab plane": 1.1, "along b": 2.1, "at 4° from a": 4.7}, "hole_mass_within_layers_mₑ": 1.8, "hole_density_of_states_mass_mₑ": 5.3, "effective_density_of_valence_states_at_300_K_per_cm3": 3.1e+20, "valence_top_at": "near k = (0.19, 0.22, −0.08)", "distance_to_the_next_valence_band_eV": 0.11}, "ground_state": {"method": "r²SCAN+rVV10", "program": "dft", "energy_above_hull_meV_per_atom": 0, "magnetic_order": "none"}, "notes_on_the_results": {"notes": ["Electrons, whose edge lies at a point near k = (0.5, 0.36, −0.5): 2.76 mₑ at 2° from [101], 6.02 along b and 88 at 6° from [10−1], with a harmonic mean of 5.56. Within the layers the mass runs from 2.76 mₑ along [101] to 6.02 along b, with a harmonic mean of 3.79. Their density-of-states mass, with all bands and valleys, is 10.5 mₑ. At the edge's own wavevector, the next band lies 0.08 eV higher. Among the states within 0.1 eV of the edge, that vertical distance falls to zero.", "HSE06 puts the valence top near k = (0, 0.25, 0), so the holes' masses may differ from these."], "on_the_method": {"known_error": "We have no test on bands as narrow as its electrons', whose masses depend strongly on the functional, and whose real carriers often hop as small polarons."}}, "run_times": {"this_property": ["r²SCAN+rVV10 single point with band energies, 5 runs (16 atoms, 24 k-points): from 11 s (bands at 49 k-points) to 32 s (bands at 320 k-points) on 16 vCPUs (Intel Xeon), summing to 1.8 min.", "r²SCAN+rVV10 single point with band energies (16 atoms, 24 k-points, bands at 1 k-point): 18 s on 4 vCPUs (Intel Xeon).", "BoltzTraP2, band interpolation and Boltzmann transport (16 atoms, 16 bands, 564 irreducible k-points): 7 s on 4 vCPUs (AMD EPYC).", "Together these used 30 vCPU-minutes."]}}